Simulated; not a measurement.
{"formula": "FrSbS2", "space_group": "C2/c", "property": "relaxed structure and formation energy", "method": {"name": "r²SCAN+rVV10", "program": "dft", "known_error": "On compounds with a large volume per atom in our tests, it missed measured formation enthalpies by 0.06 eV per atom and volumes by 1.7% on average."}, "notes": ["The values with spin–orbit coupling rest on a further run, with no atom moved. All the others leave it out.", "The hull is built from a list of measured and predicted phases of these elements, in the same method. Most of those were relaxed by a learned potential and then loosely by DFT, which in a few left the potential's cell as it was.", "Nearly all the compounds of Fr from which the hull is built are copies of like elements' compounds, so a missing competing phase is likelier than usual.", "Francium has no stable isotope, so this crystal is radioactive.", "The gap in r²SCAN+rVV10 is typically 20 to 30% too narrow, by our tests."], "structure": {"cell": {"a": 9.201, "b": 10.708, "c": 6.815, "beta": 117.99}, "sites": [["Fr", "4e", 0, 0.1586, 0.25], ["Sb", "4e", 0, 0.5779, 0.25], ["S", "8f", 0.1907, 0.4402, 0.2024]], "relaxed_in": "r²SCAN+rVV10", "before_relaxation": {"source": "a guess, made by putting other elements into another crystal's structure, with its cell estimated from like compounds, by learned potentials and a fit to DFT's volumes", "space_group": "C2/c", "cell": {"a": 9.631, "b": 10.59, "c": 6.959, "beta": 119.56}, "sites": [["Fr", "4e", 0, 0.152, 0.25], ["Sb", "4e", 0, 0.5789, 0.25], ["S", "8f", 0.1869, 0.4383, 0.2088]]}}, "values": {"formation_energy_eV_per_atom": -0.83, "energy_above_hull_meV_per_atom": 31, "band_gap_eV": 2.01, "gap_is_direct": true, "least_direct_gap_eV": 2.01, "density_g_per_cm3": 4.58, "volume_Å3_per_atom": 37.06, "magnetic_order": "none", "formation_energy_with_spin_orbit_eV_per_atom": -0.826, "band_gap_with_spin_orbit_eV": 1.99, "least_direct_gap_with_spin_orbit_eV": 1.99, "dimensions_of_bonding": 3, "is_polar": false, "nearest_neighbours_Å": {"Sb–S": 2.43, "Fr–S": 3.58}, "neighbours": {"Fr": "6 S (4 at 3.58 and 2 at 3.63 Å)", "Sb": "4 S (2 at 2.43 and 2 at 2.75 Å, the nearest two 105° apart) [SbS₄, all to one side, with angles of 86, 89, 105 and 172°]", "S": "2 Sb at 2.43 and 2.75 Å (94° apart) and 3 Fr (2 at 3.58 and 1 at 3.63 Å)"}, "shortest_distances_of_other_pairs_Å": {"Sb–Sb": 3.79}, "lowest_mixture_of_other_formulas": [{"formula": "Fr3Sb5S9", "space_group": "C2/m", "share_of_atoms": 0.567, "formation_energy_eV_per_atom": -0.705, "structure_is_by_analogy": true}, {"formula": "Fr3SbS4", "space_group": "Pnma", "share_of_atoms": 0.4, "formation_energy_eV_per_atom": -1.081, "structure_is_by_analogy": true}, {"formula": "Sb", "share_of_atoms": 0.033}], "energy_above_that_mixture_meV_per_atom": 2}, "notes_on_the_results": {"notes": ["DFT reaches this structure both by itself and after a learned potential has taken the relaxation's first steps. No distortion of lower symmetry was looked for, except any that an order of spins or orbitals brings, so the crystal may be unstable against one.", "Through its 4 S, Sb shares edges with 2 Sb. That count leaves out Fr.", "The formation energy is relative to bcc Fr (a calculated form, as the solid has never been made), rhombohedral Sb and orthorhombic S₈.", "The crystal lies 31 meV per atom above another structure of this formula, one built by analogy with a form of CsSbS₂, in space group P2_1/c. That structure has a formation energy of −0.861 eV per atom and 33.2 Å³ per atom, and is listed with 16 atoms in its primitive cell. On its own mesh of k-points, that structure's gap is 2.2 eV in r²SCAN+rVV10.", "The relaxed crystal is itself among the listed phases, one built by analogy with a form of KSbS₂.", "No moments survive from a start with parallel spins.", "The band gap is direct, at the zone-boundary point k = (0, 1, 0). Here k is in the reciprocal axes of the conventional cell."]}, "run_times": {"relaxation_and_ground_state": ["The learned potential PET-MAD, first guess at the structure, which DFT may not use (8 atoms): 13 s on 4 vCPUs (AMD EPYC).", "r²SCAN+rVV10 single point, 3 runs (8 atoms): from 48 s (3×3×3 k-mesh) to 85 s (36 k-points, spin-polarised) on 4 vCPUs (Intel Xeon), summing to 3.5 min.", "r²SCAN+rVV10 relaxation, 2 runs (8 atoms): 25 s (144 k-points, 2 steps) and 1.8 min (36 k-points, 20 steps) on 16 vCPUs (Intel Xeon).", "r²SCAN+rVV10 relaxation, 2 runs (8 atoms): 60 s (36 k-points, 2 steps) and 90 s (24 k-points, 4 steps) on 4 vCPUs (Intel Xeon).", "r²SCAN+rVV10 single point with band energies (8 atoms, 36 k-points, bands at 88 k-points): 17 s on 16 vCPUs (Intel Xeon).", "r²SCAN+rVV10 single point with band energies (8 atoms, 36 k-points, bands at 17 k-points): 31 s on 4 vCPUs (Intel Xeon).", "r²SCAN+rVV10+SOC single point with band energies (8 atoms, 3×3×3 k-mesh, bands at 10 k-points): 32 s on 16 vCPUs (Intel Xeon).", "Together these used 75 vCPU-minutes."]}}